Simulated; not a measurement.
{"series": "Reactions of IrCl(CO)3 in the gas: exchange at Ir–Cl", "what_changes": "the other molecule", "about": "These values are gathered from the members' own records, and the series may have further members that aren't given here. A pair of members is compared in the methods that have both. The methods disagree on it if two put it in opposite orders, each by more than any stated margin, and it's otherwise too close to tell if one is within that margin. Signs are counted likewise. A percentage is null where the mean size is within the margin. Agreement between methods doesn't show that they're right.", "quantities": [{"quantity": "the reaction's enthalpy at 298 K, in kJ/mol", "methods_and_checks": ["Single points in def2-TZVPD in PySCF, on ωB97X-D3(BJ) structures (or in a few cases ωB97X-V's) that the learned potential OrbMol-v2 proposed, with harmonic thermal terms. Each is one reaction of free molecules in the gas, which was listed by rule, and the pair may react faster in another way. Against measurements on small molecules, ωB97M-V missed three of our five marks. Its reaction enthalpies are off by 7 kJ/mol on average (8%) in 27 cases with no transition metal, which passed, and by 20 (24%) in 14 with one, which missed. Its 16 rates of abstraction are off threefold on average, which passed. Its 12 other rates are off twentyfold, and their changes between like cases by 106%, which missed. The worst are its only two of transition metals: Ti(NMe2)4 with NH3 is ten million times too slow, for no known reason, and Fe(CO)4 with H2, which changes spin, 20,000 times too fast. Its 20 activation energies are off by 7 kJ/mol (42%), which missed. In that order CCSD(T), which lacks that Ti case, is off by 6%, 16%, elevenfold, eightfold and 21%. Four more cases have no calculated rate. Nearly all the rates are of silanes and germanes, and none is of Mo, W, Ru, Rh or Ir, nor of an exchange between centres, a silylation, an addition to an oxo or a transfer of O."], "members": [{"member": "IrCl(CO)3 + (CH3)2NNH2 → Ir(CH3N(CH3)NH)(CO)3 + HCl", "ωB97M-V": 77.1, "PW6B95-D3(BJ)": 76.2, "PBE0-D3(BJ)": 71.0, "r²SCAN-D4": 61.9}, {"member": "IrCl(CO)3 + (CH3)3CNH2 → Ir((CH3)3CNH)(CO)3 + HCl", "ωB97M-V": 99.5, "PW6B95-D3(BJ)": 94.6, "PBE0-D3(BJ)": 89.2, "r²SCAN-D4": 79.0}, {"member": "IrCl(CO)3 + Al(C2H5)3 → Ir(C2H5)(CO)3 + Al(C2H5)2Cl", "note": "Its own record has doubts.", "ωB97M-V": -57.8, "PW6B95-D3(BJ)": -59.5, "PBE0-D3(BJ)": -61.4, "r²SCAN-D4": -66.1}, {"member": "IrCl(CO)3 + Al(CH3)3 → Ir(CH3)(CO)3 + Al(CH3)2Cl", "ωB97M-V": -52.7, "PW6B95-D3(BJ)": -53.2, "PBE0-D3(BJ)": -54.9, "r²SCAN-D4": -56.9}, {"member": "IrCl(CO)3 + Al(N(CH3)2)3 → Ir(N(CH3)2)(CO)3 + Al(N(CH3)2)2Cl", "note": "Its own record has doubts.", "ωB97M-V": 20.4, "PW6B95-D3(BJ)": 13.1, "PBE0-D3(BJ)": 5.0, "r²SCAN-D4": -7.2}, {"member": "IrCl(CO)3 + AlH(CH3)2 → IrH(CO)3 + Al(CH3)2Cl", "ωB97M-V": -103.9, "PW6B95-D3(BJ)": -102.6, "PBE0-D3(BJ)": -105.1, "r²SCAN-D4": -107.3}, {"member": "IrCl(CO)3 + AlH3 → IrH(CO)3 + AlH2Cl", "note": "Its own record has doubts.", "ωB97M-V": -94.5, "PW6B95-D3(BJ)": -93.5, "PBE0-D3(BJ)": -95.6, "r²SCAN-D4": -98.3}, {"member": "IrCl(CO)3 + AlI3 → IrI(CO)3 + AlClI2", "note": "Its own record has doubts.", "ωB97M-V": -45.6, "PW6B95-D3(BJ)": -44.4, "PBE0-D3(BJ)": -44.0, "r²SCAN-D4": -44.6}, {"member": "IrCl(CO)3 + BH3 → IrH(CO)3 + BH2Cl", "ωB97M-V": -30.3, "PW6B95-D3(BJ)": -31.8, "PBE0-D3(BJ)": -35.3, "r²SCAN-D4": -34.3}, {"member": "IrCl(CO)3 + CH3CH(CH3)OH → Ir(CH3CH(CH3)O)(CO)3 + HCl", "ωB97M-V": 88.3, "PW6B95-D3(BJ)": 87.6, "PBE0-D3(BJ)": 88.7, "r²SCAN-D4": 76.3}, {"member": "IrCl(CO)3 + CH3OH → Ir(CH3O)(CO)3 + HCl", "ωB97M-V": 92.6, "PW6B95-D3(BJ)": 92.2, "PBE0-D3(BJ)": 92.8, "r²SCAN-D4": 80.1}, {"member": "IrCl(CO)3 + H2O2 → Ir(OOH)(CO)3 + HCl", "ωB97M-V": 71.5, "PW6B95-D3(BJ)": 71.2, "PBE0-D3(BJ)": 73.5, "r²SCAN-D4": 56.8}, {"member": "IrCl(CO)3 + HCOOH → Ir(HCOO)(CO)3 + HCl", "note": "Its own record has doubts.", "ωB97M-V": 42.6, "PW6B95-D3(BJ)": 43.5, "PBE0-D3(BJ)": 45.0, "r²SCAN-D4": 35.4}, {"member": "IrCl(CO)3 + HI → IrI(CO)3 + HCl", "ωB97M-V": -33.5, "PW6B95-D3(BJ)": -36.5, "PBE0-D3(BJ)": -38.4, "r²SCAN-D4": -32.8}, {"member": "IrCl(CO)3 + HN(CH3)2 → Ir(N(CH3)2)(CO)3 + HCl", "ωB97M-V": 101.1, "PW6B95-D3(BJ)": 95.1, "PBE0-D3(BJ)": 88.7, "r²SCAN-D4": 75.4}, {"member": "IrCl(CO)3 + N2H4 → Ir(NH2NH)(CO)3 + HCl", "ωB97M-V": 84.3, "PW6B95-D3(BJ)": 83.0, "PBE0-D3(BJ)": 78.4, "r²SCAN-D4": 68.7}, {"member": "IrCl(CO)3 + Si2Cl6 → Ir(SiCl3)(CO)3 + SiCl4", "ωB97M-V": -81.3, "PW6B95-D3(BJ)": -70.4, "PBE0-D3(BJ)": -67.8, "r²SCAN-D4": -67.4}, {"member": "IrCl(CO)3 + Si2H6 → Ir(SiH3)(CO)3 + SiH3Cl", "note": "Its own record has doubts.", "ωB97M-V": -59.4, "PW6B95-D3(BJ)": -54.2, "PBE0-D3(BJ)": -53.3, "r²SCAN-D4": -53.5}, {"member": "IrCl(CO)3 + Si2H6 → IrH(CO)3 + SiH3SiH2Cl", "ωB97M-V": -17.2, "PW6B95-D3(BJ)": -15.4, "PBE0-D3(BJ)": -18.1, "r²SCAN-D4": -16.8}, {"member": "IrCl(CO)3 + SiH(CH3)3 → IrH(CO)3 + SiCl(CH3)3", "ωB97M-V": -47.4, "PW6B95-D3(BJ)": -43.6, "PBE0-D3(BJ)": -47.6, "r²SCAN-D4": -47.4}, {"member": "IrCl(CO)3 + SiH2Cl2 → Ir(SiHCl2)(CO)3 + HCl", "ωB97M-V": 20.5, "PW6B95-D3(BJ)": 22.0, "PBE0-D3(BJ)": 15.3, "r²SCAN-D4": 24.5}, {"member": "IrCl(CO)3 + SiH2Cl2 → IrH(CO)3 + SiHCl3", "ωB97M-V": -26.3, "PW6B95-D3(BJ)": -23.7, "PBE0-D3(BJ)": -26.9, "r²SCAN-D4": -27.4}, {"member": "IrCl(CO)3 + SiH2I2 → IrI(CO)3 + SiH2ClI", "ωB97M-V": -49.1, "PW6B95-D3(BJ)": -48.4, "PBE0-D3(BJ)": -47.6, "r²SCAN-D4": -46.9}, {"member": "IrCl(CO)3 + SiH3N(CH3)2 → Ir(N(CH3)2)(CO)3 + SiH3Cl", "ωB97M-V": 61.5, "PW6B95-D3(BJ)": 52.9, "PBE0-D3(BJ)": 46.6, "r²SCAN-D4": 33.0}, {"member": "IrCl(CO)3 + SiH4 → Ir(SiH3)(CO)3 + HCl", "ωB97M-V": 33.4, "PW6B95-D3(BJ)": 32.7, "PBE0-D3(BJ)": 24.6, "r²SCAN-D4": 32.0}, {"member": "IrCl(CO)3 + SiHCl3 → Ir(SiCl3)(CO)3 + HCl", "ωB97M-V": 13.8, "PW6B95-D3(BJ)": 16.6, "PBE0-D3(BJ)": 11.1, "r²SCAN-D4": 21.9}, {"member": "IrCl(CO)3 + Zn(C2H5)2 → Ir(C2H5)(CO)3 + Zn(C2H5)Cl", "note": "Its own record has doubts.", "ωB97M-V": -45.3, "PW6B95-D3(BJ)": -47.3, "PBE0-D3(BJ)": -49.7, "r²SCAN-D4": -51.5}], "agreement": {"margin": 4.0, "all methods": {"on_each_member's_sign": {"agree": 26, "disagree": 1}, "on_each_pair's_order": {"agree": 324, "disagree": 2, "too_close_to_tell": 25}}, "PW6B95-D3(BJ) against ωB97M-V": {"on_each_member's_sign": {"agree": 27, "disagree": 0}, "on_each_pair's_order": {"agree": 334, "disagree": 0, "too_close_to_tell": 17}, "mean_difference": -0.226, "mean_absolute_difference_as_percent_of_the_mean_size": 4.7, "mean_absolute_difference_in_changes_between_members_as_percent_of_their_mean_size": 5.6}, "PBE0-D3(BJ) against ωB97M-V": {"on_each_member's_sign": {"agree": 27, "disagree": 0}, "on_each_pair's_order": {"agree": 329, "disagree": 2, "too_close_to_tell": 20}, "mean_difference": -2.89, "mean_absolute_difference_as_percent_of_the_mean_size": 8.6, "mean_absolute_difference_in_changes_between_members_as_percent_of_their_mean_size": 9.1}, "r²SCAN-D4 against ωB97M-V": {"on_each_member's_sign": {"agree": 26, "disagree": 1}, "on_each_pair's_order": {"agree": 325, "disagree": 2, "too_close_to_tell": 24}, "mean_difference": -6.51, "mean_absolute_difference_as_percent_of_the_mean_size": 16.0, "mean_absolute_difference_in_changes_between_members_as_percent_of_their_mean_size": 16.3}}}, {"quantity": "the enthalpy of the fastest path's highest saddle over the free reactants at 298 K, in kJ/mol", "methods_and_checks": ["Single points in def2-TZVPD in PySCF, on ωB97X-D3(BJ) structures (or in a few cases ωB97X-V's) that the learned potential OrbMol-v2 proposed, with harmonic thermal terms. Each is one reaction of free molecules in the gas, which was listed by rule, and the pair may react faster in another way. Against measurements on small molecules, ωB97M-V missed three of our five marks. Its reaction enthalpies are off by 7 kJ/mol on average (8%) in 27 cases with no transition metal, which passed, and by 20 (24%) in 14 with one, which missed. Its 16 rates of abstraction are off threefold on average, which passed. Its 12 other rates are off twentyfold, and their changes between like cases by 106%, which missed. The worst are its only two of transition metals: Ti(NMe2)4 with NH3 is ten million times too slow, for no known reason, and Fe(CO)4 with H2, which changes spin, 20,000 times too fast. Its 20 activation energies are off by 7 kJ/mol (42%), which missed. In that order CCSD(T), which lacks that Ti case, is off by 6%, 16%, elevenfold, eightfold and 21%. Four more cases have no calculated rate. Nearly all the rates are of silanes and germanes, and none is of Mo, W, Ru, Rh or Ir, nor of an exchange between centres, a silylation, an addition to an oxo or a transfer of O."], "members": [{"member": "IrCl(CO)3 + Al(C2H5)3 → Ir(C2H5)(CO)3 + Al(C2H5)2Cl", "note": "Its own record has doubts.", "ωB97M-V": -47.0, "PW6B95-D3(BJ)": -45.8, "PBE0-D3(BJ)": -50.5, "r²SCAN-D4": -50.6}, {"member": "IrCl(CO)3 + H2O2 → Ir(OOH)(CO)3 + HCl", "ωB97M-V": 53.6, "PW6B95-D3(BJ)": 57.9, "PBE0-D3(BJ)": 54.3, "r²SCAN-D4": 39.7}, {"member": "IrCl(CO)3 + HI → IrI(CO)3 + HCl", "ωB97M-V": 23.8, "PW6B95-D3(BJ)": 19.4, "PBE0-D3(BJ)": 2.7, "r²SCAN-D4": 0.6}, {"member": "IrCl(CO)3 + Si2Cl6 → Ir(SiCl3)(CO)3 + SiCl4", "ωB97M-V": 99.2, "PW6B95-D3(BJ)": 93.0, "PBE0-D3(BJ)": 95.6, "r²SCAN-D4": 99.7}, {"member": "IrCl(CO)3 + Si2H6 → IrH(CO)3 + SiH3SiH2Cl", "ωB97M-V": 31.2, "PW6B95-D3(BJ)": 38.6, "PBE0-D3(BJ)": 27.6, "r²SCAN-D4": 30.8}, {"member": "IrCl(CO)3 + SiH(CH3)3 → IrH(CO)3 + SiCl(CH3)3", "ωB97M-V": 25.5, "PW6B95-D3(BJ)": 36.4, "PBE0-D3(BJ)": 24.2, "r²SCAN-D4": 24.5}, {"member": "IrCl(CO)3 + SiH2Cl2 → Ir(SiHCl2)(CO)3 + HCl", "ωB97M-V": 45.0, "PW6B95-D3(BJ)": 53.8, "PBE0-D3(BJ)": 33.4, "r²SCAN-D4": 31.1}, {"member": "IrCl(CO)3 + SiH2Cl2 → IrH(CO)3 + SiHCl3", "ωB97M-V": 22.6, "PW6B95-D3(BJ)": 32.9, "PBE0-D3(BJ)": 20.7, "r²SCAN-D4": 23.5}, {"member": "IrCl(CO)3 + SiH2I2 → IrI(CO)3 + SiH2ClI", "ωB97M-V": 52.0, "PW6B95-D3(BJ)": 45.6, "PBE0-D3(BJ)": 38.4, "r²SCAN-D4": 43.9}, {"member": "IrCl(CO)3 + SiH3N(CH3)2 → Ir(N(CH3)2)(CO)3 + SiH3Cl", "ωB97M-V": 44.2, "PW6B95-D3(BJ)": 39.0, "PBE0-D3(BJ)": 35.0, "r²SCAN-D4": 24.8}, {"member": "IrCl(CO)3 + SiH4 → Ir(SiH3)(CO)3 + HCl", "ωB97M-V": 64.4, "PW6B95-D3(BJ)": 71.5, "PBE0-D3(BJ)": 50.6, "r²SCAN-D4": 47.9}, {"member": "IrCl(CO)3 + SiHCl3 → Ir(SiCl3)(CO)3 + HCl", "ωB97M-V": 40.7, "PW6B95-D3(BJ)": 51.3, "PBE0-D3(BJ)": 33.6, "r²SCAN-D4": 37.8}, {"member": "IrCl(CO)3 + Zn(C2H5)2 → Ir(C2H5)(CO)3 + Zn(C2H5)Cl", "note": "Its own record has doubts.", "ωB97M-V": -14.0, "PW6B95-D3(BJ)": -16.7, "PBE0-D3(BJ)": -17.9, "r²SCAN-D4": -26.1}], "agreement": {"margin": 4.0, "all methods": {"on_each_member's_sign": {"agree": 12, "disagree": 0, "too_close_to_tell": 1}, "on_each_pair's_order": {"agree": 60, "disagree": 5, "too_close_to_tell": 13}}, "PW6B95-D3(BJ) against ωB97M-V": {"on_each_member's_sign": {"agree": 13, "disagree": 0}, "on_each_pair's_order": {"agree": 66, "disagree": 2, "too_close_to_tell": 10}, "mean_difference": 2.75, "mean_absolute_difference_as_percent_of_the_mean_size": 15.2, "mean_absolute_difference_in_changes_between_members_as_percent_of_their_mean_size": 20.6}, "PBE0-D3(BJ) against ωB97M-V": {"on_each_member's_sign": {"agree": 12, "disagree": 0, "too_close_to_tell": 1}, "on_each_pair's_order": {"agree": 68, "disagree": 0, "too_close_to_tell": 10}, "mean_difference": -7.19, "mean_absolute_difference_as_percent_of_the_mean_size": 16.9, "mean_absolute_difference_in_changes_between_members_as_percent_of_their_mean_size": 18.2}, "r²SCAN-D4 against ωB97M-V": {"on_each_member's_sign": {"agree": 12, "disagree": 0, "too_close_to_tell": 1}, "on_each_pair's_order": {"agree": 65, "disagree": 2, "too_close_to_tell": 11}, "mean_difference": -8.74, "mean_absolute_difference_as_percent_of_the_mean_size": 20.7, "mean_absolute_difference_in_changes_between_members_as_percent_of_their_mean_size": 24.7}}}]}